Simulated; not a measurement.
{"material": "Fm-3m Th(111) on R-3c LaAlO₃(0001)", "family": "metals on semiconductors and insulators", "design": {"substrate": "LaAlO3", "film": "Th", "fit": 1}, "method": "One abrupt interface between two stoichiometric slabs in vacuum, at 0 K, with the film strained to the substrate. Indices are on the axes of each space group's standard setting. Each crystal was relaxed beforehand in r²SCAN+rVV10 in VASP. The learned potential PET-MAD ranked its faces and endings, and with D3 chose the arrangement, and but for magnetic metals and some other magnets set the film's thinning and inner displacements and each slab's far face, which DFT holds as they are. r²SCAN+rVV10 in our DFT code (PAW, 480 eV, dipole correction) relaxed up to 6 Å on each side of the interface, and the same atoms of each slab alone, for up to three pairs of endings. The values are those of the pair with the highest work of separation less the cost of its two cuts, which is the potential's less what the bare slabs gain in DFT. Band edges are those of the unstrained bulk crystals in HSE06, plus any spin–orbit shift from r²SCAN in VASP, lined up by the atoms' potentials in each slab's middle, and followed to the interface along any field there.", "check_against_measurements": {"summary": "The barriers were compared with published measurements on 249 pairs, whatever face was measured and with a pair's two barriers related by its measured gap, and were 0.45 eV off for electrons and 0.53 for holes (root mean square), with the largest misses on wide gaps. Their differences between two substrates under one metal beat predicting none, though for electrons only narrowly without the gaps of over 5 eV, but those between two metals on one substrate didn't: they were 0.44 eV off against 0.38, though 70% of those measured at 0.2 eV or more had the right sign. The works were compared with those of 62 pairs, mostly from liquid drops on ceramics or glass and then raised by 28% (the median by which the solid metals' calculated surface energies exceed their liquids' measured surface tensions), and were 0.76 J/m² too high on average, most of all on nitrides, SiC and diamond, and their differences were worse than predicting none (1.04 against 0.54 J/m²). The dipole is unchecked. Where two metals' barriers were calculated to differ by 0.65 eV or more, the measured difference was typically a third of that, so a ranking of metals is the calculation's, and may not hold in real contacts. The 25 electron barriers that were calculated at 0.6 eV or less, with 1.5 eV or more for holes, were 0.5 eV too low on average. About a fifth of the library was added after this comparison: most of its magnets, ordered alloys and semimetals, every crystal of over 24 atoms, and those with Pr, Nd or a noble gas. Eleven electron barriers with those metals, seven of them Cr's, were then 0.77 eV off, or 0.43 without Cr on BN, which was 2.2 eV too low. Three more were stopped unfinished.", "properties": {"electron barrier": {"bar": "missed, with an error in a change of substrate of 0.63 eV, against a bar of 0.40 and 1.31 for predicting no change", "least_change_taken_as_resolved": "0.65 eV"}, "hole barrier": {"bar": "missed, with an error in a change of substrate of 0.80 eV, against a bar of 0.40 and 1.71 for predicting no change", "least_change_taken_as_resolved": "0.8 eV"}}, "failed": {"a barrier's change between two metals on one substrate": "an error of 0.44 eV, against a bar of 0.40 and 0.38 for predicting no change", "work of separation": "an error in a change of 1.04 J/m², against a bar of 0.45 and 0.54 for predicting no change"}}, "known_limit": "Against measurements of liquid metals on crystals with a gap, this method's works of separation did worse than predicting no change. They are those of ideal, clean faces, and can be many times the measured ones, above all on diamond, SiC and nitrides.", "warnings": ["Nothing tests how far the two crystals would react in time, or whether this interface could be grown. Other faces, endings or oxygen contents can give very different values."], "caution": "Some of these results are doubtful; see the notes after them.", "substrate": {"formula": "LaAlO3", "space_group": "R-3c", "lattice_lengths_A": [5.35, 5.35, 13.066], "face": "(0001)", "cells_in_the_ending": 2, "outer_planes_before_relaxing": "LaO₃, Al₂ at 1.1 Å, La₂O₆ at 2.2 Å", "on_the_relaxed_bare_face": "each element's outermost atom lies at a depth of 0.0 Å for O, 0.2 Å for La and 1.4 Å for Al", "hse06_gap_eV": 5.24, "r2scan_rvv10_gap_without_spin_orbit_coupling_eV": 4.34, "spin_orbit_coupling_included": true, "bare_ionisation_energy_eV": 7.07, "bare_electron_affinity_eV": 1.82}, "film": {"formula": "Th", "space_group": "Fm-3m", "lattice_lengths_A": [5.022, 5.022, 5.022], "face": "(111)", "cells_in_the_ending": 1, "outer_planes_before_relaxing": "Th, Th at 2.9 Å", "note": "The lattice lengths are the unstrained crystal's, and the bare levels the strained film's.", "bare_work_function_eV": 3.6}, "fit": "9 cells of Th(111) on 4 of LaAlO₃(0001), with [01-1] along [11-20], in 99.1 Å² and 216 atoms; the film is strained by +0.4% and +0.4% in the plane and +0.7% along its normal", "values": {"electron_barrier_eV": 0.66, "hole_barrier_eV": 4.58, "work_of_separation_J_per_m2": 1.49, "shortest_distance_across_A": 2.25, "interface_dipole_eV": 1.12}, "standard_errors": {}, "definitions": {"electron_barrier_eV": "The substrate's conduction edge less the Fermi level.", "hole_barrier_eV": "The Fermi level less the substrate's valence edge.", "work_of_separation_J_per_m2": "The energy to part the interface into two relaxed slabs, with the film still strained.", "shortest_distance_across_A": "The shortest distance between an atom of the substrate and one of the film.", "interface_dipole_eV": "How far joining raises the film's levels against the substrate's, from where a common vacuum level puts them."}, "search": ["the learned potential PET-MAD, with D3's dispersion, relaxed 32 placings, and has a work of separation of 1.90 J/m² for this one", "LaAlO₃(0001) is made neutral by a partly filled outer plane, and ends, before relaxing and in 2 cells of its face, in LaO₃, Al₂ at 1.1 Å, La₂O₆ at 2.2 Å"], "other_endings": [], "bonding": "shortest distance across 2.25 Å (Th–O, the film's atom first); contacts within 1.17 times their covalent radii and 0.7 Å of both atoms' shortest: Th–O 21.2 per nm² at 2.25–2.77 Å, Th–Al 3.0 per nm² at 3.14–3.20 Å", "structure": {"cell_A": [[-10.699, 0.0, 0.0], [5.35, -9.266, 0.0], [0.0, 0.0, 43.2]], "symbols": "La O O O Al Al La O O O La O O O Al Al La O O O La O O O Al Al La O O O La O O O Al Al La O O O La O O O Al Al La O O O La O O O Al Al La O O O La O O O Al Al La O O O La O O O Al Al La O O O La O O O Al Al O O La O La O O O Al Al La O O O La O O O Al Al La O O O La O O O Al Al La O O O La O O O Al Al La O O O La O O O Al Al La O O O La O O O Al Al La O O O La O O O Al Al La O O O La O O O Al Al La O O O La O O O Al Al O O La O Th Th Th Th Th Th Th Th Th Th Th Th Th Th Th Th Th Th Th Th Th Th Th Th Th Th Th Th Th Th Th Th Th Th Th Th", "substrate_atoms": 180, "positions_from_the_learned_potential_A": [[-5.33, -2.93, 6.76], [-6.63, -4.9, 7.06], [-3.92, -5.58, 6.92], [-3.28, -2.03, 6.5], [-0.04, -6.23, 8.04], [-5.38, -5.93, 7.94], [-7.98, -4.64, 8.92], [-1.47, -6.82, 8.96], [-4.11, -7.17, 8.9], [-5.1, -4.64, 9.17], [-2.71, -4.64, 9.01], [-9.33, -2.22, 8.92], [-1.44, -2.46, 8.89], [0.15, -4.67, 8.84], [-2.7, -7.7, 10.08], [0.02, -3.1, 9.89], [-2.63, -1.51, 11.18], [-6.63, -3.95, 11.16], [-3.93, -3.63, 11.19], [-2.88, -6.12, 11.09], [-5.4, -6.22, 11.13], [-1.27, -3.99, 11.08], [1.37, -3.77, 11.12], [-0.12, -1.54, 11.08], [-8.02, -4.63, 12.2], [-2.69, -4.62, 12.21], [-2.67, -7.72, 13.3], [1.26, -5.27, 13.3], [-1.41, -5.54, 13.3], [-2.52, -3.09, 13.3], [-0.0, -3.09, 13.3], [-4.09, -5.27, 13.3], [-6.76, -5.54, 13.3], [-5.2, -7.72, 13.3], [-0.0, -6.18, 14.39], [-5.35, -6.18, 14.39], [-0.0, -0.0, 15.47], [-3.94, -2.45, 15.47], [-1.26, -2.19, 15.47], [-0.15, -4.63, 15.47], [-2.67, -4.63, 15.47], [1.41, -2.45, 15.47], [-3.94, -6.82, 15.47], [-5.5, -4.63, 15.47], [-2.67, -7.72, 16.56], [-0.0, -3.09, 16.56], [-0.0, -6.18, 17.65], [-4.09, -8.36, 17.65], [1.26, -3.99, 17.65], [0.15, -1.54, 17.65], [-5.35, -6.18, 17.65], [-1.41, -3.73, 17.65], [-4.09, -3.99, 17.65], [-2.52, -6.18, 17.65], [2.67, -4.63, 18.74], [-2.67, -4.63, 18.74], [-2.67, -7.72, 19.83], [-1.26, -0.9, 19.83], [-6.61, -5.27, 19.83], [-5.5, -7.72, 19.83], [-0.0, -3.09, 19.83], [-3.94, -5.54, 19.83], [-1.26, -5.27, 19.83], [-2.83, -3.09, 19.83], [0.0, -6.18, 20.91], [-5.35, -6.17, 20.89], [2.67, -4.63, 21.96], [-1.37, -6.87, 22.03], [-4.06, -7.01, 22.02], [-5.28, -4.62, 21.99], [-2.67, -4.64, 21.97], [-9.41, -2.22, 22.01], [-1.4, -2.42, 22.04], [0.11, -4.64, 22.03], [-5.35, -3.1, 23.06], [0.0, -3.09, 23.09], [-2.64, -1.55, 24.18], [-6.68, -3.88, 24.18], [-4.02, -3.92, 24.15], [-2.68, -6.23, 24.24], [-5.34, -6.16, 24.16], [-1.27, -3.96, 24.24], [1.39, -3.76, 24.2], [-0.08, -1.52, 24.19], [-8.03, -4.57, 25.28], [-2.67, -4.65, 25.32], [1.33, -5.28, 26.4], [-2.82, -2.97, 26.17], [0.1, -2.94, 26.29], [-6.63, -5.37, 26.32], [-2.65, -7.56, 6.76], [-9.3, -0.27, 7.06], [-6.59, -0.94, 6.92], [-0.6, -6.67, 6.5], [-2.71, -1.59, 8.04], [-8.06, -1.29, 7.94], [-10.66, -0.0, 8.92], [-4.15, -2.18, 8.96], [-6.78, -2.53, 8.9], [-7.77, -0.01, 9.17], [-5.39, -0.01, 9.01], [-6.66, -6.85, 8.92], [1.24, -7.09, 8.89], [-2.52, -0.04, 8.84], [-5.38, -3.07, 10.08], [2.7, -7.73, 9.89], [0.04, -6.15, 11.18], [-3.96, -8.58, 11.16], [-1.26, -8.26, 11.19], [-5.56, -1.49, 11.09], [-8.07, -1.58, 11.13], [1.41, -8.62, 11.08], [4.05, -8.4, 11.12], [2.55, -6.18, 11.08], [-5.35, -9.26, 12.2], [-0.01, -9.25, 12.21], [-5.35, -3.09, 13.3], [-1.41, -0.64, 13.3], [-4.09, -0.9, 13.3], [0.15, -7.72, 13.3], [2.67, -7.72, 13.3], [-6.76, -0.64, 13.3], [-9.44, -0.9, 13.3], [-7.87, -3.09, 13.3], [-2.67, -1.54, 14.39], [-8.02, -1.54, 14.39], [2.67, -4.63, 15.47], [-1.26, -7.08, 15.47], [1.41, -6.82, 15.47], [-2.83, -0.0, 15.47], [-5.35, -0.0, 15.47], [4.09, -7.08, 15.47], [-6.61, -2.19, 15.47], [-8.17, -0.0, 15.47], [-5.35, -3.09, 16.56], [2.67, -7.72, 16.56], [-2.67, -1.54, 17.65], [-6.76, -3.73, 17.65], [3.94, -8.62, 17.65], [2.83, -6.18, 17.65], [-8.02, -1.54, 17.65], [1.26, -8.36, 17.65], [-1.41, -8.62, 17.65], [-5.2, -1.54, 17.65], [-0.0, -0.0, 18.74], [-5.35, -0.0, 18.74], [-5.35, -3.09, 19.83], [1.41, -5.54, 19.83], [-9.29, -0.64, 19.83], [-8.17, -3.09, 19.83], [2.67, -7.72, 19.83], [-6.61, -0.9, 19.83], [-3.94, -0.64, 19.83], [-0.15, -7.72, 19.83], [-2.67, -1.55, 20.91], [-8.03, -1.54, 20.89], [-5.35, -9.25, 21.95], [-4.05, -2.22, 22.03], [-6.73, -2.36, 22.03], [-2.59, -9.26, 22.0], [0.0, -9.26, 21.94], [-6.73, -6.86, 22.01], [1.27, -7.05, 22.04], [-2.57, -0.0, 22.03], [-2.67, -7.72, 23.06], [2.68, -7.71, 23.1], [0.01, -6.15, 24.23], [-3.99, -8.52, 24.19], [-1.33, -8.55, 24.2], [-5.35, -1.6, 24.27], [-8.03, -1.54, 24.14], [1.4, -8.59, 24.26], [4.06, -8.39, 24.23], [2.58, -6.16, 24.19], [-5.36, -9.21, 25.28], [-5.33, -0.02, 25.28], [-1.32, -0.65, 26.45], [-0.13, -7.64, 26.35], [2.7, -7.64, 26.33], [-9.32, -0.72, 26.35], [2.93, -5.67, 36.7], [2.96, -7.73, 33.95], [-2.44, -0.63, 31.08], [-5.37, -9.09, 28.46], [1.15, -8.76, 36.7], [-4.18, -1.56, 33.95], [-4.59, -3.56, 30.32], [-2.73, -1.93, 28.15], [-5.99, -2.58, 36.7], [-5.96, -4.64, 33.95], [-5.99, -6.71, 31.08], [-4.66, -5.97, 27.92], [-0.64, -5.67, 36.7], [-0.61, -7.73, 33.95], [-5.98, -0.64, 31.27], [0.13, -9.04, 28.4], [-2.42, -8.76, 36.7], [-7.74, -1.56, 33.95], [-7.82, -3.63, 31.3], [-5.37, -3.15, 26.26], [1.15, -2.58, 36.7], [1.17, -4.64, 33.95], [1.0, -6.68, 30.97], [2.78, -4.89, 28.45], [-4.2, -5.67, 36.7], [-4.18, -7.73, 33.95], [-9.53, -0.61, 31.31], [-2.66, -7.87, 26.25], [4.71, -8.76, 36.7], [-0.61, -1.56, 33.95], [-0.46, -3.45, 30.33], [-7.83, -1.64, 28.24], [-2.42, -2.58, 36.7], [-2.39, -4.64, 33.95], [-2.51, -7.09, 30.39], [-0.57, -5.75, 27.99]], "relaxed_positions_A": [[-5.33, -2.93, 6.76], [-6.63, -4.9, 7.06], [-3.92, -5.58, 6.92], [-3.28, -2.03, 6.5], [-0.04, -6.23, 8.04], [-5.38, -5.93, 7.94], [-7.98, -4.64, 8.92], [-1.47, -6.82, 8.96], [-4.11, -7.17, 8.9], [-5.1, -4.64, 9.17], [-2.71, -4.64, 9.01], [-9.33, -2.22, 8.92], [-1.44, -2.46, 8.89], [0.15, -4.67, 8.84], [-2.7, -7.7, 10.08], [0.02, -3.1, 9.89], [-2.63, -1.51, 11.18], [-6.63, -3.95, 11.16], [-3.93, -3.63, 11.19], [-2.88, -6.12, 11.09], [-5.4, -6.22, 11.13], [-1.27, -3.99, 11.08], [1.37, -3.77, 11.12], [-0.12, -1.54, 11.08], [-8.02, -4.63, 12.2], [-2.69, -4.62, 12.21], [-2.67, -7.72, 13.3], [1.26, -5.27, 13.3], [-1.41, -5.54, 13.3], [-2.52, -3.09, 13.3], [0.0, -3.09, 13.3], [-4.09, -5.27, 13.3], [-6.76, -5.54, 13.3], [-5.2, -7.72, 13.3], [0.0, -6.18, 14.39], [-5.35, -6.18, 14.39], [0.0, 0.0, 15.47], [-3.94, -2.45, 15.47], [-1.26, -2.19, 15.47], [-0.15, -4.63, 15.47], [-2.67, -4.63, 15.47], [1.41, -2.45, 15.47], [-3.94, -6.82, 15.47], [-5.5, -4.63, 15.47], [-2.67, -7.72, 16.56], [0.0, -3.09, 16.56], [0.0, -6.18, 17.65], [-4.09, -8.36, 17.65], [1.26, -3.99, 17.65], [0.15, -1.54, 17.65], [-5.35, -6.18, 17.65], [-1.41, -3.73, 17.65], [-4.09, -3.99, 17.65], [-2.52, -6.18, 17.65], [2.67, -4.63, 18.74], [-2.67, -4.63, 18.74], [-2.67, -7.72, 19.83], [-1.26, -0.9, 19.83], [-6.61, -5.27, 19.83], [-5.5, -7.72, 19.83], [0.0, -3.09, 19.83], [-3.94, -5.54, 19.83], [-1.26, -5.27, 19.83], [-2.83, -3.09, 19.83], [0.0, -6.18, 20.93], [-5.35, -6.17, 20.92], [2.68, -4.63, 21.99], [-1.39, -6.86, 22.02], [-4.07, -7.03, 22.02], [-5.26, -4.61, 21.97], [-2.67, -4.64, 22.04], [-9.43, -2.2, 21.99], [-1.41, -2.43, 22.03], [0.12, -4.63, 22.01], [-5.34, -3.1, 23.06], [0.0, -3.09, 23.08], [-2.65, -1.55, 24.26], [-6.65, -3.88, 24.19], [-3.98, -3.88, 24.13], [-2.69, -6.22, 24.22], [-5.32, -6.16, 24.24], [-1.26, -3.94, 24.23], [1.42, -3.76, 24.16], [-0.06, -1.52, 24.17], [-8.01, -4.63, 25.23], [-2.65, -4.66, 25.36], [1.33, -5.25, 26.38], [-2.83, -2.99, 26.2], [0.22, -2.95, 26.28], [-6.64, -5.32, 26.36], [-2.65, -7.56, 6.76], [-9.3, -0.27, 7.06], [-6.59, -0.94, 6.92], [-0.6, -6.67, 6.5], [-2.71, -1.59, 8.04], [-8.06, -1.29, 7.94], [-10.66, -0.0, 8.92], [-4.15, -2.18, 8.96], [-6.78, -2.53, 8.9], [-7.77, -0.01, 9.17], [-5.39, -0.01, 9.01], [-6.66, -6.85, 8.92], [1.24, -7.09, 8.89], [-2.52, -0.04, 8.84], [-5.38, -3.07, 10.08], [2.7, -7.73, 9.89], [0.04, -6.15, 11.18], [-3.96, -8.58, 11.16], [-1.26, -8.26, 11.19], [-5.56, -1.49, 11.09], [-8.07, -1.58, 11.13], [1.41, -8.62, 11.08], [4.05, -8.4, 11.12], [2.55, -6.18, 11.08], [-5.35, -9.26, 12.2], [-0.01, -9.25, 12.21], [-5.35, -3.09, 13.3], [-1.41, -0.64, 13.3], [-4.09, -0.9, 13.3], [0.15, -7.72, 13.3], [2.67, -7.72, 13.3], [-6.76, -0.64, 13.3], [-9.44, -0.9, 13.3], [-7.87, -3.09, 13.3], [-2.67, -1.54, 14.39], [-8.02, -1.54, 14.39], [2.67, -4.63, 15.47], [-1.26, -7.08, 15.47], [1.41, -6.82, 15.47], [-2.83, 0.0, 15.47], [-5.35, 0.0, 15.47], [4.09, -7.08, 15.47], [-6.61, -2.19, 15.47], [-8.17, 0.0, 15.47], [-5.35, -3.09, 16.56], [2.67, -7.72, 16.56], [-2.67, -1.54, 17.65], [-6.76, -3.73, 17.65], [3.94, -8.62, 17.65], [2.83, -6.18, 17.65], [-8.02, -1.54, 17.65], [1.26, -8.36, 17.65], [-1.41, -8.62, 17.65], [-5.2, -1.54, 17.65], [0.0, 0.0, 18.74], [-5.35, 0.0, 18.74], [-5.35, -3.09, 19.83], [1.41, -5.54, 19.83], [-9.29, -0.64, 19.83], [-8.17, -3.09, 19.83], [2.67, -7.72, 19.83], [-6.61, -0.9, 19.83], [-3.94, -0.64, 19.83], [-0.15, -7.72, 19.83], [-2.67, -1.55, 20.93], [-8.03, -1.54, 20.92], [-5.35, -9.25, 21.99], [-4.08, -2.2, 22.01], [-6.75, -2.39, 22.02], [-2.56, -9.25, 21.99], [0.01, -9.26, 22.01], [-6.75, -6.85, 21.99], [1.28, -7.06, 22.02], [-2.55, 0.0, 22.02], [-2.67, -7.72, 23.07], [2.68, -7.71, 23.1], [0.0, -6.16, 24.27], [-3.97, -8.53, 24.19], [-1.31, -8.49, 24.2], [-5.37, -1.58, 24.25], [-8.01, -1.53, 24.18], [1.4, -8.56, 24.24], [4.08, -8.38, 24.2], [2.6, -6.16, 24.18], [-5.35, -9.25, 25.23], [-5.33, 0.01, 25.32], [-1.32, -0.65, 26.4], [-0.1, -7.62, 26.39], [2.69, -7.68, 26.36], [-9.34, -0.66, 26.41], [2.65, -5.78, 36.8], [2.68, -7.85, 34.05], [-2.68, -0.62, 31.23], [-5.45, -8.92, 28.38], [0.87, -8.87, 36.8], [-4.46, -1.67, 34.05], [-4.72, -3.54, 30.69], [-2.5, -2.09, 28.23], [-6.27, -2.7, 36.8], [-6.24, -4.76, 34.05], [-6.15, -6.69, 31.13], [-4.52, -5.76, 28.09], [-0.92, -5.78, 36.8], [-0.89, -7.85, 34.05], [-6.24, -0.6, 31.42], [0.3, -9.12, 28.44], [-2.7, -8.87, 36.8], [-8.02, -1.67, 34.05], [-8.17, -3.75, 31.41], [-5.39, -3.07, 26.29], [0.87, -2.7, 36.8], [0.89, -4.76, 34.05], [0.88, -6.75, 31.19], [2.83, -4.85, 28.43], [-4.48, -5.78, 36.8], [-4.46, -7.85, 34.05], [-9.92, -0.65, 31.29], [-2.65, -7.81, 26.32], [4.43, -8.87, 36.8], [-0.89, -1.67, 34.05], [-1.07, -3.78, 31.16], [-7.85, -1.55, 28.35], [-2.7, -2.7, 36.8], [-2.67, -4.76, 34.05], [-2.66, -7.13, 30.68], [-0.5, -5.76, 28.11]], "largest_force_eV_per_A": 0.488}, "notes_on_the_results": {"warnings": ["LaAlO₃'s bare levels, and so the dipole, are those of its partly filled plane, and may be far from a real surface's. So may the line-up, where the crystals hardly bond.", "The joined cell has rearranged, moving an atom of Th in Th by 2.3 Å, and another search could end elsewhere.", "In the joined cell, through much of the slab of Th, some distances between neighbours have changed by about 0.4 Å beyond any strain, so it may no longer have the structure that is named.", "Relaxation hadn't settled in the joined cell (0.49 eV/Å)."]}, "run_times": ["structure search with the learned potential PET-MAD and D3 (216 atoms): 940 s on 16 vCPUs (AMD EPYC).", "r²SCAN+rVV10 potentials and edges of a bulk crystal in our DFT code (10 atoms): 9 s on 16 vCPUs (Intel Xeon).", "HSE06 band edges of a bulk crystal in our DFT code (10 atoms): 6 s on 16 vCPUs (AMD EPYC).", "r²SCAN+rVV10 relaxation of a slab in our DFT code, 3 runs (216 atoms): 3,915 to 6,024 s each on 16 vCPUs (Intel Xeon).", "r²SCAN+rVV10 single point of a slab in our DFT code (216 atoms): 1,594 s on 60 vCPUs (Intel Xeon).", "r²SCAN+rVV10 relaxation of a slab in our DFT code (180 atoms): 271 s on 16 vCPUs (Intel Xeon).", "r²SCAN+rVV10 single point of a slab in our DFT code (180 atoms): 422 s on 16 vCPUs (Intel Xeon).", "r²SCAN+rVV10 relaxation of a slab in our DFT code (36 atoms): 571 s on 16 vCPUs (Intel Xeon).", "r²SCAN+rVV10 single point of a slab in our DFT code (36 atoms): 241 s on 16 vCPUs (Intel Xeon)."]}